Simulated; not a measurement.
{"formula": "YAu3F12", "space_group": "R-3c", "property": "phonon spectrum", "method": {"name": "harmonic phonons by finite displacements in r²SCAN", "program": "Our DFT code for the forces and phonopy 4.13 for the interpolation, with our own scripts for the force constants and sums", "known_error": "In our tests of r²SCAN, 11 of 136 crystals with a measured structure had an imaginary mode, and in 7 crystals whose lowest mode was at 20i to 73i cm⁻¹, VASP's lay within 9 cm⁻¹ of it."}, "notes": ["The LO–TO splitting is from Born charges and ε∞ found by perturbation theory in our DFT code with r²SCAN.", "The optical frequencies at Γ are without the shift of the longitudinal modes.", "The zone's boundary is listed only where a wave doubles the cell.", "A negative frequency is an imaginary one.", "Wavevectors q are in the reciprocal axes of the conventional cell.", "The values leave out spin–orbit coupling.", "The remaining notes are on the crystal's structure and ground state.", "In our tests on compounds of Rh, Ir, Pd, Pt or Au with oxygen or a halogen, the gap in r²SCAN was typically 30 to 50% narrower than HSE06's, which may itself be too wide.", "With spin–orbit coupling a gap in r²SCAN is usually too narrow, so it needn't be nearer the real one than the gap without."], "caution": "Some of these results are doubtful; see the notes after them.", "structure": {"cell": {"a": 10.261, "c": 16.02}, "sites": [["Y", "6a", 0, 0, 0.25], ["Au", "18e", 0.4143, 0, 0.25], ["F", "18e", 0.2239, 0, 0.25], ["F", "18e", 0.5998, 0, 0.25], ["F", "36f", 0.0138, 0.1593, 0.8563]], "relaxed_in": "r²SCAN", "starting_structure": "a guess, made by putting other elements into another crystal's structure, and relaxing or resizing it with learned potentials"}, "values": {"has_imaginary_modes": null, "highest_frequency_cm-1": 673, "optical_frequencies_at_gamma_cm-1": [24, 24, 40, 50, 62, 62, 64, 64, 66, 67, 67, 77, 80, 80, 80, 86, 86, 90, 94, 94, 105, 105, 112, 122, 122, 123, 144, 147, 147, 152, 155, 159, 159, 177, 179, 179, 184, 184, 187, 187, 191, 203, 204, 207, 207, 215, 215, 222, 224, 224, 238, 249, 249, 254, 254, 254, 264, 266, 266, 267, 269, 276, 277, 277, 281, 282, 282, 285, 285, 540, 540, 541, 564, 564, 573, 585, 585, 585, 585, 592, 592, 599, 599, 604, 606, 606, 608, 613, 613, 622, 622, 641, 643], "highest_longitudinal_frequency_at_gamma_cm-1": 661, "frequencies_at_zone_boundary_cm-1": {"q = (0, 1/2, 1)": [2, 5, 32, 35, 40, 42, 46, 47, 52, 53, 59, 60, 70, 70, 76, 78, 80, 90, 91, 93, 96, 100, 101, 104, 108, 113, 117, 119, 134, 135, 136, 149, 158, 159, 164, 165, 182, 183, 184, 185, 186, 187, 195, 195, 203, 206, 211, 213, 216, 224, 228, 230, 234, 234, 247, 249, 249, 251, 252, 255, 258, 259, 266, 267, 275, 277, 277, 283, 292, 292, 293, 295, 540, 548, 548, 549, 549, 566, 584, 585, 589, 590, 593, 593, 594, 598, 599, 603, 616, 617, 620, 620, 621, 625, 668, 669], "q = (0, 0, 3/2)": [4, 4, 4, 4, 52, 52, 52, 52, 58, 58, 65, 65, 76, 76, 76, 76, 80, 80, 94, 94, 94, 94, 103, 103, 118, 118, 120, 120, 120, 120, 148, 148, 148, 148, 170, 170, 178, 178, 178, 178, 202, 202, 202, 202, 206, 206, 214, 214, 220, 220, 220, 220, 235, 235, 247, 247, 247, 247, 254, 254, 263, 263, 268, 268, 268, 268, 290, 290, 292, 292, 292, 292, 547, 547, 547, 547, 551, 551, 584, 584, 584, 584, 597, 597, 597, 597, 597, 597, 617, 617, 623, 623, 623, 623, 673, 673], "q = (1/2, 0, 1/2)": [22, 22, 28, 28, 38, 38, 44, 44, 52, 52, 61, 61, 71, 71, 76, 76, 82, 82, 87, 87, 97, 97, 106, 106, 111, 111, 122, 122, 130, 130, 144, 144, 155, 155, 169, 169, 179, 179, 187, 187, 188, 188, 195, 195, 201, 201, 206, 206, 224, 224, 225, 225, 232, 232, 247, 247, 252, 252, 258, 258, 262, 262, 269, 269, 275, 275, 280, 280, 283, 283, 295, 295, 540, 540, 548, 548, 568, 568, 585, 585, 588, 588, 597, 597, 599, 599, 600, 600, 612, 612, 620, 620, 625, 625, 660, 660]}, "dispersion_cm-1": {"(ζ, 0, 0)": {"ζ = 0": [0, 0, 0, 24, 24, 40, 50, 62, 62, 64, 64, 66, 67, 67, 77, 80, 80, 80, 86, 86, 90, 94, 94, 105, 105, "…", 613, 622, 622, 641, 643, 661], "ζ = 3/4*": [10, 13, 21, 27, 36, 45, 48, 51, 59, 63, 65, 66, 69, 71, 74, "…", 617, 620, 620, 623, 626, 667, 667], "ζ = 3/2": [2, 5, 32, 35, 40, 42, 46, 47, 52, 53, 59, 60, 70, 70, 76, 78, "…", 620, 621, 625, 668, 669]}, "(ζ, ζ, 0)": {"ζ = 0": [0, 0, 0, 24, 24, 40, 50, 62, 62, 64, 64, 66, 67, 67, 77, 80, 80, 80, 86, 86, 90, 94, 94, 105, 105, "…", 613, 622, 622, 641, 643, 661], "ζ = 1/3*": [15, 17, 29, 32, 36, 43, 43, 49, 56, 57, 57, 62, 65, 66, 76, "…", 620, 621, 627, 663, 667], "ζ = 1/2": [2, 5, 32, 35, 40, 42, 46, 47, 52, 53, 59, 60, 70, 70, 76, 78, "…", 620, 621, 625, 668, 669]}, "(0, 0, ζ)": {"ζ = 0": [0, 0, 0, 24, 24, 40, 52, 62, 62, 64, 64, 66, 67, 67, 77, 80, 80, 80, 86, 86, 90, 94, 94, 105, 105, "…", 613, 613, 622, 622, 639, 641, 643], "ζ = 3/4*": [9, 9, 26, 26, 38, 42, 42, 51, 65, 65, 65, 70, 71, 71, 75, 79, 79, 80, 86, 87, 87, 102, 102, "…", 618, 619, 624, 624, 659, 662], "ζ = 5/4*": [-4, -4, 13, 13, 47, 47, 52, 58, 58, 61, 63, 69, 73, 73, 77, 79, 79, 82, 91, 91, 96, 98, 98, "…", 618, 621, 621, 624, 624, 671, 672], "ζ = 3/2": [4, 4, 4, 4, 52, 52, 52, 52, 58, 58, 65, 65, 76, 76, 76, 76, 80, 80, 94, 94, 94, 94, 103, 103, 118, 118, 120, 120, 120, 120, 148, 148, 148, 148, 170, 170, 178, 178, 178, 178, 202, 202, 202, 202, 206, 206, "…", 597, 597, 597, 597, 597, 597, 617, 617, 623, 623, 623, 623, 673, 673]}}, "density_of_states": {"bin_width_cm-1": 40, "percent_of_modes": [5, 12, 11, 8, 11, 10, 13, 6, 0, 0, 0, 0, 0, 5, 10, 8, 2], "percent_imaginary": "<0.1"}, "mean_frequency_cm-1": null, "zero_point_energy_meV_per_atom": null, "vibrational_entropy_J_per_K_mol_atoms": null, "isochoric_heat_capacity_J_per_K_mol_atoms": null}, "ground_state": {"method": "r²SCAN", "program": "our DFT code", "energy_above_hull_meV_per_atom": 3, "magnetic_order": "none"}, "notes_on_the_results": {"notes": ["The force constants are from frozen waves at 4 distinct wavevectors, on a superlattice that is at least 15 Å across. One more wave was calculated, where the interpolation was imaginary.", "It isn't settled whether any mode is imaginary. The lowest calculated mode is 2i cm⁻¹ at q = (0, 1/4, 5/4). That mode's stiffness is within the calculation's noise of zero. It has 60% of its kinetic energy on F and 39% on Au. F moves furthest.", "The sums over the modes don't count as values, since they need every mode to be real, which is in doubt. With every imaginary mode taken as a real one of the same size, the sums over the zone give a mean frequency of 271 cm⁻¹, a zero-point energy of 50.4 meV per atom, and at 298 K an entropy of 29.1 and a heat capacity of 20.8 J/(K·mol of atoms). The lowest gap in the spectrum runs from 296 to 540 cm⁻¹.", "The dispersion's lines are in the reciprocal axes of the conventional cell, and run from Γ up to the wave that doubles the primitive cell. A point with * is interpolated, which is least sure for the lowest branches, and can make a real mode imaginary. At ζ = 0 the longitudinal modes have their shift for that direction. A mode with * that lies below the lowest calculated one may be the interpolation's own error. Here the interpolation may well make the lowest modes too soft. Only the lowest and the highest modes are listed, and … stands for the rest.", "The remaining notes are on the crystal's structure and ground state.", "The ground state's band edges weren't searched for again with spin–orbit coupling, so its gap with that may be too wide."]}, "run_times": {"this_property": ["Our DFT code, r²SCAN single point, 2 runs (32 atoms): 72 s (36 k-points) and 78 s (4×4×4 k-mesh) on 4 vCPUs (Intel Xeon).", "Our DFT code, r²SCAN single point, 102 runs: from 18 s (32 atoms, 4×4×4 k-mesh) to 3.9 min (64 atoms, 32 k-points) on 16 vCPUs, summing to 2.6 h.", "Our DFT code, r²SCAN DFPT permittivity and Born charges with their ground state (32 atoms, 50 k-points, further k-points of its own for the field's response): 32 s on 16 vCPUs (AMD EPYC).", "phonopy, phonon spectrum and thermal properties from given force constants (32 atoms): 5 s on 4 vCPUs (AMD EPYC).", "phonopy, phonon density of states from given force constants (32 atoms): 2 s on 4 vCPUs (AMD EPYC).", "phonopy, phonon dispersion from given force constants (32 atoms): 2 s on 4 vCPUs (AMD EPYC).", "Together these used 42 vCPU-hours."]}}